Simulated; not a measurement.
{"formula": "Cs2CuH4F10", "space_group": "P2_1/c", "property": "orbital make-up of the electronic states", "method": {"name": "r²SCAN, with Löwdin's projections of the states", "program": "our DFT code", "known_error": "In our tests on 61 crystals, our DFT code and VASP agreed within 0.05 eV on a centre and 1 point on a share nine times in ten, but another choice of orbitals often changes a share by 10 to 60% of itself, and typically moves a centre by 0.1 eV, or by 0.3 for an early metal's d and 0.7 for a metal's p."}, "notes": ["Our DFT code projects the states on free atoms' orbitals, made orthogonal by Löwdin's method, and our own script averages over energy, so counts and shares are approximate.", "A shell's centre is the mean energy of the middle 80% of its filled states, over all its element's atoms, and its marks are the means around their 10% and 90% points. Its count includes its share of the bonds, so a formally empty shell has one too.", "What a shell has below the lowest energy that is counted, as in the 2s bands of N, O and F, is left out, so its count can be short.", "Energies are from the valence-band top, and states are counted down to −12 eV, or −17 for Cs 5p. A shell may have gaps between its marks, so its centre is a mean and needn't be a level. Weight in a distant band can pull a mark far out, and the centre too.", "The shares of the highest filled and the lowest empty state are means over any states that are degenerate with them. Those within 0.3 eV can differ, since a flatter band nearby can outweigh that state.", "The rest of the states lies in shells that aren't named, such as most elements' outer s, or in no orbital, as between the atoms. Most metals' empty p shells aren't projected on, so their neighbours' counts and shares take in part of that weight.", "The empty d shell of Cs isn't projected on, so the other atoms' shares take in part of that weight.", "These states are calculated without spin–orbit coupling, which would split Cs 5p.", "The remaining notes are on the crystal's structure and ground state.", "r²SCAN can choose the wrong magnetic order, or give one to a crystal that really has none."], "caution": "The crystal's structure or ground state is in some doubt; see the notes after the results.", "values": {"filled_shells": {"Cs 5p": {"electrons_per_atom": 6.0, "centre_eV": -3.99, "lower_mark_eV": -4.5, "upper_mark_eV": -2.7}, "Cu 3d": {"electrons_per_atom": 8.6, "centre_eV": -4.19, "lower_mark_eV": -5.8, "upper_mark_eV": -1.2}, "H 1s": {"electrons_per_atom": 0.3, "centre_eV": -5.48, "lower_mark_eV": -6.0, "upper_mark_eV": -4.1}, "F 2p": {"electrons_per_atom": 5.6, "centre_eV": -2.06, "lower_mark_eV": -5.2, "upper_mark_eV": -0.9}}, "shares_within_0.3_eV_of_the_valence_band_top_percent": {"F 2p": 70, "Cu 3d": 28, "the rest": 2}, "shares_within_0.3_eV_of_the_conduction_band_bottom_percent": {"F 2p": 63, "Cu 3d": 34, "the rest": 3}, "shares_of_the_highest_filled_state_percent": {"F 2p": 71, "Cu 3d": 27, "the rest": 2}, "shares_of_the_lowest_empty_state_percent": {"F 2p": 62, "Cu 3d": 35, "the rest": 3}, "other_spins_edge_below_the_valence_band_top_eV": 0.66, "other_spins_edge_above_the_conduction_band_bottom_eV": 0.54, "top_and_bottom_have_opposite_spins": false}, "structure": {"cell": {"a": 7.68, "b": 6.835, "c": 10.399, "beta": 115.71}, "sites": [["Cs", "4e", 0.3577, 0.2231, 0.835], ["Cu", "2a", 0, 0, 0], ["H", "4e", 0.1775, 0.6099, 0.0052], ["H", "4e", 0.2274, 0.6996, 0.7643], ["F", "4e", 0.0114, 0.7492, 0.4428], ["F", "4e", 0.0475, 0.592, 0.6847], ["F", "4e", 0.2501, 0.0229, 0.0579], ["F", "4e", 0.2811, 0.5165, 0.0409], ["F", "4e", 0.3511, 0.7378, 0.3195]], "relaxed_in": "r²SCAN", "starting_structure": "a guess, made by putting other elements into another crystal's structure, and relaxing or resizing it with learned potentials"}, "ground_state": {"method": "r²SCAN", "program": "our DFT code", "energy_above_hull_meV_per_atom": 0, "magnetic_order": "ferromagnetic", "kind_of_order_is_decided_in_this_method": false}, "notes_on_the_results": {"notes": ["The highest energy at which Cs 5p holds most of the states is −3.60 eV, with no empty range between that and the next filled states.", "The remaining notes are on the crystal's structure and ground state.", "The magnetic order is undecided, since the lowest states are too close to rank with confidence.", "The gap depends on the order: in r²SCAN and on the same k-points, another state, with opposed spins and no net moment, has a gap that is 0.12 eV wider.", "Without a U, the gap in r²SCAN of a compound with moments on an open d shell can be several times too narrow."]}, "run_times": {"this_property": ["Our DFT code, r²SCAN single point with density of states (34 atoms, 60 k-points, 384-point k-mesh for the density of states, spin-polarised): 3.0 min on 16 vCPUs (Intel Xeon)."]}}